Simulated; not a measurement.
{"film": "amorphous In–Ga–Zn oxide (In:Ga:Zn = 5:1:3)", "defect": "one H in an oxygen vacancy", "series": "Single H atoms in oxygen vacancies in amorphous In–Ga–Zn oxide (In:Ga:Zn = 5:1:3), from site to site", "method": "Plane-wave PAW DFT in our DFT code, at the one k-point (¼, ¼, ¼) and at the film's own fixed lattice. r²SCAN found the structures, with the middle of a smooth cutoff at 330 eV in the searches and then at 540 eV. HSE06, DD-PBE0 and HISS are single points at those structures, at 510 eV. DD-PBE0 has 1/ε∞ = 0.255 of exact exchange, by the film's calculated ε∞, and HISS is a double range-separated hybrid. An even number of electrons was relaxed without spin, and then tested for a lower magnetic state in r²SCAN, but in the hybrids only at saddles with a narrow gap. \"HSE06, relaxed\" is no single point, but has each structure converged again in HSE06. At each charge DFT relaxed starting structures about the site, and for a full shell that stayed there a learned potential proposed more. The lowest form at the site was taken, which needn't be the lowest in the cell. Where hops were searched, it then settled, step by step, into any lower minimum that it reaches with its electrons kept, either over less than 0.2 eV or, if that minimum is no hop away, by a way no higher than its lowest hop. Values are for the settled form unless they say otherwise. Only forms with the H on metal were searched, and a hydroxyl beside trapped electrons may lie lower. Further electrons count as the defect's if a metal within 4.2 Å of the H has a good share of them, so their trap may be a new bond beside it. Some starts at −1 moved metals or an O by 1 to 3 Å to make room for one, and how fast such a form arises is unknown. The learned potential followed up only the first round of those starts, and only where that gave a new or lower form. A hop moves an O or H by over 1.5 Å to another site, or changes what an H is bonded to. It keeps any trapped electrons at every minimum and saddle on its way, and in r²SCAN has a barrier back of at least 0.15 eV. Its barrier is r²SCAN's highest saddle over the start, with no zero-point energy or correction for images. Where it has several, those within 0.1 eV of that one were tested too, and some lower ones, as where its prefactor is large. Its rate adds the waiting time over any of them that lengthens the wait by a quarter or more in some method. An untested one may still be the slowest. A rate is along that one way, and counts no time in any minimum but the start. A hop's end may fall further. A single hop may be undone, so these aren't the activation energies of diffusion. Climbing-image nudged elastic bands (NEBs) ran towards the likeliest neighbouring minima. A saddle was sought at each hump, and any that converged was relaxed down both sides, until saddles, or NEBs with no hump, joined the two ends, or a few rounds had run. The lowest hops found are given, with each sort of end in turn. Rates are from harmonic transition-state theory with quantum modes and no thermal expansion, times Skodje and Truhlar's tunnelling factor for a parabolic barrier. A prefactor is one saddle's rate divided by exp(−barrier/kT), so it includes the zero-point energy, which the barrier leaves out. Every method's rate has r²SCAN's prefactor, in which any other mode within 15 cm⁻¹ of zero counts as 15. The modes are the whole cell's, at the lower cutoff. Structures and charges are r²SCAN's. In, Ga and Zn count as bonded to O within 2.65, 2.35 and 2.5 Å, and to H within 2.45, 2.2 and 2.25. A bond to O is broken or made if it passes that by 0.15 Å on both sides. Coordinates are in Å from the O, the vacant site, the H or the middle of two H.", "film's_making": "The film is modelled by 6 cubic, periodic and stoichiometric cells of 168 atoms, with no surface and no hydrogen of their own. A learned potential cooled each from a melt, at 10 K/ps from 1,900 to 700 K, at no pressure. 2 more of this film's cells were dropped for beginning to crystallise. r²SCAN relaxed the cells to zero pressure, though a cube keeps a shear stress of about 1 GPa, and aged them: it put a vacancy (neutral, and +2) or a proton at each O, or a hydride beside each metal atom, relaxed, undid that and relaxed again, and kept any form that was over 0.04 eV lower with no O–O or metal–metal bond. A wider search can still find lower ones. A sputtered or ALD film isn't made so, and its structure may differ.", "known_errors": "At 34 sites r²SCAN's search was repeated with twice the effort and another seed. Of their 50 lowest barriers, 37 stayed within 0.05 eV. The rest moved by a median of 24%, and three several-fold, mostly as the defect began in another form. At the full cutoff and with opposite finite differences, 12 hops' r²SCAN prefactors moved by 0.08 of a decade (root mean square; 20%), but the harmonic approximation itself wasn't tested. Converged again in cells eight times as large, in r²SCAN at the lower cutoff, 61 barriers moved by 0.10 eV (root mean square; 12% of their mean), and most where the defect rearranges the film widely. Nine more had saddles whose filled level lay over r²SCAN's conduction edge or within 0.3 eV of it, and at least four of those ionised. Even with their electrons kept at the defect, the nine fell by 25% on average (17% in HSE06 at those structures), and two by over 75%. At the same structures, 31 r²SCAN barriers differed in VASP by 0.05 eV (root mean square; 6%). Against the RPA at the same structures, 36 barriers of defects with H were on average 12% lower in r²SCAN, and 7 to 8% in HSE06 and DD-PBE0, while HISS's scattered by 12%. For 24 of bare vacancies, the root mean square difference was 5% in HSE06 and DD-PBE0, 10% in r²SCAN and 14% in HISS.", "lab_check": "We found no measured barrier or rate that is known to be this defect's, so these values are unchecked. Models of films' anneals and transistors' drift that were built on like calculations have missed their tests against measurements.", "cell": {"atoms": "In40 Ga8 Zn24 O96", "side_Å": 12.89, "film's_density_g/cm³": 6.31}, "site": "cell 6, site 122 (In2Zn2), an O that was chosen at random, apart from its cell's others", "charges": [{"charge": "+1", "start": {"vacant_O_site_in_the_perfect_film": {"its_metals_(and_how_many_O_each_has)": "Zn at 1.90 Å (4 O), Zn at 2.10 Å (4 O), In at 2.11 Å (6 O), In at 2.15 Å (6 O)", "Bader_charge_e": -1.28, "electron's_potential_energy_over_the_mean_at_O_eV": -0.27}, "hydrogen_is": "H on metal", "hydrogen": [{"nearest_O_Å": 2.756, "its_metals": "Zn at 1.66 Å (3 O), In at 2.03 Å (5 O), In at 2.20 Å (5 O)", "Bader_charge_e": -0.48}]}, "search": "36 relaxations at neighbouring places, 31 NEBs and 38 saddles", "hops": [{"hop": "from H on metal to a hydroxyl", "saddles_on_the_way": 1, "H_moves_Å": [2.21], "film's_change": {"furthest_move": "Zn by 0.57 Å", "move_over_0.5_Å": "1 Zn", "bonds_broken": "1 In–O and 2 Zn–O", "bonds_made": "1 In–O and 1 Zn–O"}, "saddle": {"its_unstable_mode_moves_most": "H", "hydrogen": [{"nearest_O_Å": 1.417, "next_O_Å": 2.69, "between_those_O_Å": 2.75, "nearest_O's_metals": "Zn at 2.05 Å (5 O), In at 2.31 Å (6 O), In at 2.32 Å (6 O), In at 2.41 Å (6 O)", "its_metals": "Zn at 2.01 Å (3 O), In at 2.16 Å (4 O), In at 2.23 Å (6 O), In at 2.45 Å (6 O)", "Bader_charge_e": -0.07}], "atoms_within_3.5_Å_of_the_moving_H_xyz": "H 0.00 0.00 0.00; O -0.06 -1.21 -0.74; Zn 0.60 0.58 1.83; In 0.21 2.07 -0.58; In -2.19 -0.39 0.03; In 2.23 -0.88 -0.48; O -1.47 -1.60 1.59; O 2.49 0.46 1.11; O 1.96 1.10 -1.69; Zn 0.06 -2.80 0.55; O -2.14 1.14 -1.51; O 1.93 -2.47 1.13; O 0.56 -0.61 3.37; In -1.02 -1.97 -2.70", "imaginary_wavenumber_cm⁻¹": 1344}, "end": {"hydrogen_is": "a hydroxyl", "hydrogen": [{"nearest_O_Å": 0.974, "next_O_Å": 2.74, "between_those_O_Å": 2.89, "nearest_O's_metals": "Zn at 2.07 Å (5 O), In at 2.25 Å (6 O), In at 2.33 Å (6 O)", "Bader_charge_e": 0.49}], "trapped_electrons": {"of_the_highest_filled_level": "Zn with 3 O has 15% (and gains 0.38 e), In with 4 O has 15% (and gains 0.63 e)", "closest_of_those_metals": "Zn–In at 2.74 Å, against 3.41 in the perfect film"}}, "end_over_the_start_eV": {"r²SCAN": 0.52, "HSE06": 0.4, "DD-PBE0": 0.41, "HISS": 0.61}, "barrier_eV": {"r²SCAN": 1.34, "HSE06": 1.37, "DD-PBE0": 1.39, "HISS": 1.67, "HSE06, relaxed": 1.36}, "barrier's_range_across_methods": {"eV": 0.33, "percent_of_their_mean": 23}, "zero-point_change_eV": -0.08, "rates": {"100 °C": {"prefactor_THz": 680.0, "log10_of_the_rate_per_second": {"r²SCAN": -3.3, "HSE06": -3.6, "DD-PBE0": -3.9, "HISS": -7.7, "HSE06, relaxed": -3.6}, "range_in_decades": 4.4, "H's_rate_over_D's": 4.5}, "250 °C": {"prefactor_THz": 190.0, "log10_of_the_rate_per_second": {"r²SCAN": 1.3, "HSE06": 1.1, "DD-PBE0": 0.9, "HISS": -1.8, "HSE06, relaxed": 1.1}, "range_in_decades": 3.2, "H's_rate_over_D's": 2.3}, "400 °C": {"prefactor_THz": 120.0, "log10_of_the_rate_per_second": {"r²SCAN": 4.0, "HSE06": 3.8, "DD-PBE0": 3.7, "HISS": 1.6, "HSE06, relaxed": 3.9}, "range_in_decades": 2.4, "H's_rate_over_D's": 1.8}}, "notes": ["At the end, relaxing in HSE06 led to another structure, with a move of 0.7 Å, so that has no value."]}, {"hop": "from H on metal to a hydroxyl", "saddles_on_the_way": 1, "H_moves_Å": [2.82], "film's_change": {"furthest_move": "Zn by 0.94 Å", "move_over_0.5_Å": "2 Zn", "bonds_broken": "2 Zn–O", "bonds_made": "2 Zn–O"}, "saddle": {"its_unstable_mode_moves_most": "H", "hydrogen": [{"nearest_O_Å": 1.459, "its_metals": "Zn at 1.73 Å (3 O), In at 2.20 Å (5 O)", "Bader_charge_e": -0.09}], "atoms_within_3.5_Å_of_the_moving_H_xyz": "H 0.00 0.00 0.00; O 1.42 -0.30 0.13; Zn -1.01 0.16 1.40; In -0.76 1.35 -1.56; Zn 1.51 1.56 0.95; In 1.16 -1.71 -1.39; O 0.88 2.50 -0.74; O 0.13 1.41 2.37; O 0.96 0.34 -2.62; O -0.42 -1.35 2.57; O -1.01 -2.18 -1.73; In -2.78 -1.11 -0.91; O 0.97 -3.26 0.23; O -2.43 -2.40 0.70", "imaginary_wavenumber_cm⁻¹": 1252}, "end": {"hydrogen_is": "a hydroxyl", "hydrogen": [{"nearest_O_Å": 0.98, "next_O_Å": 1.92, "between_those_O_Å": 2.85, "nearest_O's_metals": "Zn at 2.14 Å (5 O), In at 2.16 Å (6 O), In at 2.26 Å (5 O)", "Bader_charge_e": 0.6}], "trapped_electrons": {"of_the_highest_filled_level": "Zn with 3 O has 18% (and gains 0.48 e), In with 4 O has 13% (and gains 0.49 e), In with 5 O has 6% (and gains 0.21 e)", "closest_of_those_metals": "Zn–In at 2.85 Å, against 3.41 in the perfect film"}}, "end_over_the_start_eV": {"r²SCAN": -0.23, "HSE06": -0.29, "DD-PBE0": -0.28, "HISS": -0.06, "HSE06, relaxed": -0.29}, "barrier_eV": {"r²SCAN": 1.41, "HSE06": 1.51, "DD-PBE0": 1.53, "HISS": 1.85, "HSE06, relaxed": 1.51}, "barrier's_range_across_methods": {"eV": 0.44, "percent_of_their_mean": 28}, "zero-point_change_eV": -0.09, "rates": {"100 °C": {"prefactor_THz": 1000.0, "log10_of_the_rate_per_second": {"r²SCAN": -4.0, "HSE06": -5.4, "DD-PBE0": -5.7, "HISS": -10.0, "HSE06, relaxed": -5.4}, "range_in_decades": 5.9, "H's_rate_over_D's": 3.5}, "250 °C": {"prefactor_THz": 340.0, "log10_of_the_rate_per_second": {"r²SCAN": 1.0, "HSE06": 0.0, "DD-PBE0": -0.3, "HISS": -3.3, "HSE06, relaxed": 0.0}, "range_in_decades": 4.2, "H's_rate_over_D's": 2.1}, "400 °C": {"prefactor_THz": 230.0, "log10_of_the_rate_per_second": {"r²SCAN": 3.8, "HSE06": 3.0, "DD-PBE0": 2.9, "HISS": 0.5, "HSE06, relaxed": 3.0}, "range_in_decades": 3.3, "H's_rate_over_D's": 1.7}}}, {"hop": "H moves among the metals", "saddles_on_the_way": 2, "H_moves_Å": [4.32], "film's_change": {"furthest_move": "Zn by 0.67 Å", "move_over_0.5_Å": "2 Zn and 2 O", "bonds_broken": "3 In–O and 1 Zn–O", "bonds_made": "2 In–O and 2 Zn–O"}, "saddle": {"its_unstable_mode_moves_most": "H", "hydrogen": [{"nearest_O_Å": 2.133, "its_metals": "In at 1.80 Å (4 O), In at 2.16 Å (5 O)", "Bader_charge_e": -0.36}], "atoms_within_3.5_Å_of_the_moving_H_xyz": "H 0.00 0.00 0.00; In 0.82 -0.72 1.43; O -1.15 1.23 -1.31; In 0.34 -0.43 -2.09; O 0.97 -1.89 -0.68; O 0.59 1.36 1.74; Zn -0.42 2.24 0.37; Ga -2.57 0.09 -0.74; O -1.94 -1.57 -1.34; O -2.77 0.11 1.11; O -1.01 -2.88 1.34; O 2.91 -0.77 1.49; In -0.65 -3.28 -0.66; Zn -2.36 -1.53 2.03", "imaginary_wavenumber_cm⁻¹": 473}, "end": {"hydrogen_is": "H on metal", "hydrogen": [{"nearest_O_Å": 2.328, "its_metals": "Zn at 1.71 Å (4 O), In at 1.82 Å (4 O)", "Bader_charge_e": -0.42}]}, "end_over_the_start_eV": {"r²SCAN": 1.98, "HSE06": 2.01, "DD-PBE0": 2.02, "HISS": 2.16, "HSE06, relaxed": 2.01}, "barrier_eV": {"r²SCAN": 2.97, "HSE06": 2.99, "DD-PBE0": 3.01, "HISS": 3.25, "HSE06, relaxed": 2.98}, "barrier's_range_across_methods": {"eV": 0.28, "percent_of_their_mean": 9}, "zero-point_change_eV": -0.03, "rates": {"100 °C": {"prefactor_THz": 31.0, "log10_of_the_rate_per_second": {"r²SCAN": -26.6, "HSE06": -26.9, "DD-PBE0": -27.1, "HISS": -30.3, "HSE06, relaxed": -26.8}, "range_in_decades": 3.8, "H's_rate_over_D's": 1.5}, "250 °C": {"prefactor_THz": 29.0, "log10_of_the_rate_per_second": {"r²SCAN": -15.1, "HSE06": -15.4, "DD-PBE0": -15.5, "HISS": -17.8, "HSE06, relaxed": -15.3}, "range_in_decades": 2.7, "H's_rate_over_D's": 1.4}, "400 °C": {"prefactor_THz": 28.0, "log10_of_the_rate_per_second": {"r²SCAN": -8.8, "HSE06": -9.0, "DD-PBE0": -9.1, "HISS": -10.9, "HSE06, relaxed": -8.9}, "range_in_decades": 2.1, "H's_rate_over_D's": 1.4}}}]}], "note_on_the_runs": "A run of rough relaxations has up to four, with the time of all and the steps of the longest.", "run_times": ["rough r²SCAN relaxations of a search, in our DFT code, 9 runs (168 atoms): 332 to 558 s each on 8 vCPUs (AMD EPYC).", "rough r²SCAN bands, with their saddles and descents, in our DFT code, 31 runs (168 atoms): 106 to 2,082 s each on 8 vCPUs (AMD EPYC).", "r²SCAN saddle search and single point, in our DFT code, 3 runs (168 atoms): 294 to 330 s each on 8 vCPUs (AMD EPYC).", "single points in HSE06, DD-PBE0, HISS, with the search for lower states, in our DFT code, 6 runs (168 atoms): 39 to 56 s each on one H200.", "HSE06 saddle search and single point, in our DFT code, 3 runs (168 atoms): 30 to 34 s each on one H200.", "r²SCAN relaxation and single point, in our DFT code, 3 runs (168 atoms): 270 to 282 s each on 8 vCPUs (AMD EPYC).", "HSE06 relaxation and single point, in our DFT code, 3 runs (168 atoms): 29 to 35 s each on one H200.", "the whole cell's rough r²SCAN force constants, by finite differences, in our DFT code, 4 runs (168 atoms): 183 to 201 s each on one H200."]}